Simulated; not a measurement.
{"series": "Cu clusters on Ti(0001)", "what_changes": "the number of atoms", "about": "These values are gathered from the members' own records, and the series may have further members that aren't given here. A pair of members is compared in the methods that have both. The methods disagree on it if two put it in opposite orders, each by more than any stated margin, and it's otherwise too close to tell if one is within that margin. Signs are counted likewise. A percentage is null where the mean size is within the margin. Agreement between methods doesn't show that they're right.", "quantities": [{"quantity": "binding of the last atom, against a lone adatom, in eV", "methods_and_checks": ["Slab DFT in our DFT code, on the lowest flat and heaped clusters that a search with learned potentials and DFT found. Each semilocal method relaxed those, and any hybrid's or VASP's values are single points. A positive binding is a gain. One that breaks or much stretches a bond of the slab counts as reacted, and is used only where no other was found, or where most clusters react. A cluster is heaped if an atom sits on top of others, or stands over 1.2 Å above one and clearly further from the slab, so an upright one counts. Any other is called flat, and can be tilted, puckered or even three-dimensional. Either may be a saddle. This method missed our own marks against measurements. In r²SCAN+rVV10, dimers' binding on metals had a median error of 47% (0.09 eV; always guessing the measured median gives 34%), too strong in 6 of 14, with the right sign in 10 of 11 changes over 0.1 eV. Lone atoms' binding, nearly all on metals, had a median error of 26% (0.53 eV; always guessing the measured median gives 15%), too strong in 21 of 26, with the right sign in 48 of 62 changes over 0.1 eV. Whether the flat cluster of six is the lower gave the observed wetting in 50 of 59 pairs, and wrongly said 'wets' in 9 and 'does not wet' in 0, while guessing that metals alone are wetted gets 50. No nitride, silica or passivated face was among these. The search can miss a form's lowest cluster, and the slab, its mesh or a sheet's cell can be too small. A search of twice the effort from another seed, on 25 random pairs whose surface mostly stays intact, ended over 0.1 eV lower for 8 of 129 structures and as much higher for 1 (by at most 1.2 eV, or 11% of that one's binding against free atoms). It found 6 forms that the first hadn't, and missed 3. With a denser mesh (and a metal one layer thicker) or a wider sheet, the binding per atom of 12 clusters of four against free atoms moved by at most 0.09 eV (2%). Heaped less flat moved by at most 0.11 eV (10% of its mean size), but for one case whose new search missed the lowest heap, by 2.0 eV."], "members": [{"member": "2 atoms", "note": "Its own record lists doubts.", "PBEsol": 0.24, "r²SCAN+rVV10": 0.51, "RPBE": 0.25}, {"member": "3 atoms", "note": "Its own record lists doubts.", "PBEsol": 0.25, "r²SCAN+rVV10": 0.34, "RPBE": 0.17}, {"member": "4 atoms", "note": "Its own record lists doubts.", "PBEsol": 0.33, "r²SCAN+rVV10": 0.47, "RPBE": 0.27}, {"member": "5 atoms", "note": "Its own record lists doubts.", "PBEsol": 0.23, "r²SCAN+rVV10": 0.48, "RPBE": 0.2}, {"member": "6 atoms", "note": "Its own record lists doubts.", "PBEsol": 0.28, "r²SCAN+rVV10": 0.64, "RPBE": 0.28}], "agreement": {"margin": 0.05, "all methods": {"on_each_member's_sign": {"agree": 5, "disagree": 0}, "on_each_pair's_order": {"agree": 1, "disagree": 0, "too_close_to_tell": 9}}, "r²SCAN+rVV10 against PBEsol": {"on_each_member's_sign": {"agree": 5, "disagree": 0}, "on_each_pair's_order": {"agree": 1, "disagree": 0, "too_close_to_tell": 9}, "mean_difference": 0.222, "mean_absolute_difference_as_percent_of_the_mean_size": 83.5, "mean_absolute_difference_in_changes_between_members_as_percent_of_their_mean_size": null}, "RPBE against PBEsol": {"on_each_member's_sign": {"agree": 5, "disagree": 0}, "on_each_pair's_order": {"agree": 2, "disagree": 0, "too_close_to_tell": 8}, "mean_difference": -0.032, "mean_absolute_difference_as_percent_of_the_mean_size": 13.5, "mean_absolute_difference_in_changes_between_members_as_percent_of_their_mean_size": null}}}, {"quantity": "energy per atom over the bulk metal, in eV", "methods_and_checks": ["Slab DFT in our DFT code, on the lowest flat and heaped clusters that a search with learned potentials and DFT found. Each semilocal method relaxed those, and any hybrid's or VASP's values are single points. A positive binding is a gain. One that breaks or much stretches a bond of the slab counts as reacted, and is used only where no other was found, or where most clusters react. A cluster is heaped if an atom sits on top of others, or stands over 1.2 Å above one and clearly further from the slab, so an upright one counts. Any other is called flat, and can be tilted, puckered or even three-dimensional. Either may be a saddle. This method missed our own marks against measurements. In r²SCAN+rVV10, dimers' binding on metals had a median error of 47% (0.09 eV; always guessing the measured median gives 34%), too strong in 6 of 14, with the right sign in 10 of 11 changes over 0.1 eV. Lone atoms' binding, nearly all on metals, had a median error of 26% (0.53 eV; always guessing the measured median gives 15%), too strong in 21 of 26, with the right sign in 48 of 62 changes over 0.1 eV. Whether the flat cluster of six is the lower gave the observed wetting in 50 of 59 pairs, and wrongly said 'wets' in 9 and 'does not wet' in 0, while guessing that metals alone are wetted gets 50. No nitride, silica or passivated face was among these. The search can miss a form's lowest cluster, and the slab, its mesh or a sheet's cell can be too small. A search of twice the effort from another seed, on 25 random pairs whose surface mostly stays intact, ended over 0.1 eV lower for 8 of 129 structures and as much higher for 1 (by at most 1.2 eV, or 11% of that one's binding against free atoms). It found 6 forms that the first hadn't, and missed 3. With a denser mesh (and a metal one layer thicker) or a wider sheet, the binding per atom of 12 clusters of four against free atoms moved by at most 0.09 eV (2%). Heaped less flat moved by at most 0.11 eV (10% of its mean size), but for one case whose new search missed the lowest heap, by 2.0 eV."], "members": [{"member": "2 atoms", "note": "Its own record lists doubts.", "PBEsol": 0.08, "r²SCAN+rVV10": 0.27, "RPBE": -0.12}, {"member": "3 atoms", "note": "Its own record lists doubts.", "PBEsol": 0.03, "r²SCAN+rVV10": 0.24, "RPBE": -0.14}, {"member": "4 atoms", "note": "Its own record lists doubts.", "PBEsol": -0.01, "r²SCAN+rVV10": 0.19, "RPBE": -0.17}, {"member": "5 atoms", "note": "Its own record lists doubts.", "PBEsol": -0.01, "r²SCAN+rVV10": 0.16, "RPBE": -0.18}, {"member": "6 atoms", "note": "Its own record lists doubts.", "PBEsol": -0.03, "r²SCAN+rVV10": 0.12, "RPBE": -0.19}], "agreement": {"margin": 0.04, "all methods": {"on_each_member's_sign": {"agree": 0, "disagree": 5}, "on_each_pair's_order": {"agree": 4, "disagree": 0, "too_close_to_tell": 6}}, "r²SCAN+rVV10 against PBEsol": {"on_each_member's_sign": {"agree": 1, "disagree": 0, "too_close_to_tell": 4}, "on_each_pair's_order": {"agree": 4, "disagree": 0, "too_close_to_tell": 6}, "mean_difference": 0.184, "mean_absolute_difference_as_percent_of_the_mean_size": null, "mean_absolute_difference_in_changes_between_members_as_percent_of_their_mean_size": 57.7}, "RPBE against PBEsol": {"on_each_member's_sign": {"agree": 0, "disagree": 1, "too_close_to_tell": 4}, "on_each_pair's_order": {"agree": 4, "disagree": 0, "too_close_to_tell": 6}, "mean_difference": -0.172, "mean_absolute_difference_as_percent_of_the_mean_size": null, "mean_absolute_difference_in_changes_between_members_as_percent_of_their_mean_size": 34.6}}}, {"quantity": "heaped less flat, for the whole cluster (positive if flat is lower), in eV", "methods_and_checks": ["Slab DFT in our DFT code, on the lowest flat and heaped clusters that a search with learned potentials and DFT found. Each semilocal method relaxed those, and any hybrid's or VASP's values are single points. A positive binding is a gain. One that breaks or much stretches a bond of the slab counts as reacted, and is used only where no other was found, or where most clusters react. A cluster is heaped if an atom sits on top of others, or stands over 1.2 Å above one and clearly further from the slab, so an upright one counts. Any other is called flat, and can be tilted, puckered or even three-dimensional. Either may be a saddle. This method missed our own marks against measurements. In r²SCAN+rVV10, dimers' binding on metals had a median error of 47% (0.09 eV; always guessing the measured median gives 34%), too strong in 6 of 14, with the right sign in 10 of 11 changes over 0.1 eV. Lone atoms' binding, nearly all on metals, had a median error of 26% (0.53 eV; always guessing the measured median gives 15%), too strong in 21 of 26, with the right sign in 48 of 62 changes over 0.1 eV. Whether the flat cluster of six is the lower gave the observed wetting in 50 of 59 pairs, and wrongly said 'wets' in 9 and 'does not wet' in 0, while guessing that metals alone are wetted gets 50. No nitride, silica or passivated face was among these. The search can miss a form's lowest cluster, and the slab, its mesh or a sheet's cell can be too small. A search of twice the effort from another seed, on 25 random pairs whose surface mostly stays intact, ended over 0.1 eV lower for 8 of 129 structures and as much higher for 1 (by at most 1.2 eV, or 11% of that one's binding against free atoms). It found 6 forms that the first hadn't, and missed 3. With a denser mesh (and a metal one layer thicker) or a wider sheet, the binding per atom of 12 clusters of four against free atoms moved by at most 0.09 eV (2%). Heaped less flat moved by at most 0.11 eV (10% of its mean size), but for one case whose new search missed the lowest heap, by 2.0 eV."], "members": [{"member": "4 atoms", "note": "Its own record lists doubts.", "PBEsol": 1.42, "r²SCAN+rVV10": 1.22, "RPBE": 1.17}, {"member": "5 atoms", "note": "Its own record lists doubts.", "PBEsol": 1.28, "r²SCAN+rVV10": 1.11, "RPBE": 1.13}, {"member": "6 atoms", "note": "Its own record lists doubts.", "PBEsol": 1.33, "r²SCAN+rVV10": 1.27, "RPBE": 1.23}], "agreement": {"margin": 0.05, "all methods": {"on_each_member's_sign": {"agree": 3, "disagree": 0}, "on_each_pair's_order": {"agree": 0, "disagree": 1, "too_close_to_tell": 2}}, "r²SCAN+rVV10 against PBEsol": {"on_each_member's_sign": {"agree": 3, "disagree": 0}, "on_each_pair's_order": {"agree": 1, "disagree": 0, "too_close_to_tell": 2}, "mean_difference": -0.143, "mean_absolute_difference_as_percent_of_the_mean_size": 10.7, "mean_absolute_difference_in_changes_between_members_as_percent_of_their_mean_size": 100.0}, "RPBE against PBEsol": {"on_each_member's_sign": {"agree": 3, "disagree": 0}, "on_each_pair's_order": {"agree": 0, "disagree": 1, "too_close_to_tell": 2}, "mean_difference": -0.167, "mean_absolute_difference_as_percent_of_the_mean_size": 12.4, "mean_absolute_difference_in_changes_between_members_as_percent_of_their_mean_size": 107.1}}}]}